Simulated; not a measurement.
{"series": "Paramagnetic pairs with W on a site of In in crystalline InGaZnO₄, with Ga and Zn ordered in rows, at the charge +1", "what_changes": "its partner (a small v is a vacancy)", "about": "These values are gathered from the members' own records, and the series may have further members that aren't given here. A pair of members is compared in the methods that have both. The methods disagree on it if two put it in opposite orders, each by more than any stated margin, and it's otherwise too close to tell if one is within that margin. Signs are counted likewise. A percentage is null where the mean size is within the margin. Agreement between methods doesn't show that they're right.", "quantities": [{"quantity": "the principal hyperfine coupling of ⁶⁹Ga, for the shell and along the axis where it's largest in HSE06, in MHz", "methods_and_checks": ["These are calculated by DFT in VASP, in HSE06, a dielectric-dependent PBE0, r²SCAN and PBEsol, all at HSE06's static structure, with no spin–orbit coupling. Even in the hybrids, a small isotropic part can be off by tens of per cent or more for that reason, as each record's tests on radicals show. Each cell has one k-point. For the same spin density a coupling goes as 1/S. Against measured couplings, HSE06's median error in size was 7% for nuclei other than transition-metal guests' own, which passed our check, and 39% for those, which missed it: d³ and d⁵ ions were too small, and the d⁷ and d⁸ ions of Co, Ni and Cu too large."], "members": [{"member": "F_i, S = 1/2", "note": "on site 1 of In's 2 kinds (6 O at a mean 2.19 Å in the crystal); its one k-point may be rough; the PAW file's error in its metal's a is large. In PBEsol this coupling differs between the one k-point and a mesh by 11% of the larger.", "HSE06": 12.2, "DD-PBE0": 12.0, "r²SCAN": 19.0, "PBEsol": 41.2}, {"member": "Li_Zn, S = 1/2", "note": "on site 1 of In's 2 kinds (6 O at a mean 2.19 Å in the crystal); its one k-point may be rough; the PAW file's error in its metal's a is large. In PBEsol this coupling differs between the one k-point and a mesh by 11% of the larger.", "HSE06": 29.7, "DD-PBE0": 29.8, "r²SCAN": 34.4, "PBEsol": 25.9}, {"member": "Mg_Zn, S = 1", "note": "on site 1 of In's 2 kinds (6 O at a mean 2.19 Å in the crystal); its one k-point may be rough; the PAW file's error in its metal's a is large. In PBEsol this coupling differs between the one k-point and a mesh by 64% of the larger.", "HSE06": 16.5, "DD-PBE0": 16.6, "r²SCAN": 16.4, "PBEsol": 10.7}, {"member": "N_O, S = 1/2", "note": "on site 1 of In's 2 kinds (6 O at a mean 2.19 Å in the crystal) and site 2 of O's 4 kinds (1 Ga and 3 In at a mean 2.15 Å in the crystal); its one k-point may be rough; the PAW file's error in its metal's a is large. In PBEsol this coupling differs between the one k-point and a mesh by 76% of the larger.", "HSE06": 3.56, "DD-PBE0": 3.46, "r²SCAN": 4.95, "PBEsol": 1.89}, {"member": "Zn_Ga, S = 1/2", "note": "on site 2 of In's 2 kinds (6 O at a mean 2.19 Å in the crystal); the PAW file's error in its metal's a is large. In PBEsol this coupling differs between the one k-point and a mesh by 20% of the larger.", "HSE06": 35.2, "DD-PBE0": 35.2, "r²SCAN": 44.1, "PBEsol": 37.1}, {"member": "v_Ga, S = 1/2", "note": "on site 2 of In's 2 kinds (6 O at a mean 2.19 Å in the crystal); perhaps not the lowest state", "HSE06": -48.5, "DD-PBE0": -48.2, "r²SCAN": -46.7, "PBEsol": -43.6}, {"member": "v_In, S = 1/2", "note": "on site 1 of In's 2 kinds (6 O at a mean 2.19 Å in the crystal) and site 2 of In's 2 kinds (6 O at a mean 2.19 Å in the crystal)", "HSE06": -3.55, "DD-PBE0": -3.5, "r²SCAN": -8.7, "PBEsol": -11.6}], "agreement": {"margin": 1.0, "all methods": {"on_each_member's_sign": {"agree": 7, "disagree": 0}, "on_each_pair's_order": {"agree": 18, "disagree": 3}}, "DD-PBE0 against HSE06": {"on_each_member's_sign": {"agree": 7, "disagree": 0}, "on_each_pair's_order": {"agree": 21, "disagree": 0}, "mean_difference": 0.0357, "mean_absolute_difference_as_percent_of_the_mean_size": 0.6, "mean_absolute_difference_in_changes_between_members_as_percent_of_their_mean_size": 0.6}, "r²SCAN against HSE06": {"on_each_member's_sign": {"agree": 7, "disagree": 0}, "on_each_pair's_order": {"agree": 20, "disagree": 1}, "mean_difference": 2.62, "mean_absolute_difference_as_percent_of_the_mean_size": 19.3, "mean_absolute_difference_in_changes_between_members_as_percent_of_their_mean_size": 17.9}, "PBEsol against HSE06": {"on_each_member's_sign": {"agree": 7, "disagree": 0}, "on_each_pair's_order": {"agree": 18, "disagree": 3}, "mean_difference": 2.35, "mean_absolute_difference_as_percent_of_the_mean_size": 36.9, "mean_absolute_difference_in_changes_between_members_as_percent_of_their_mean_size": 41.8}}}, {"quantity": "the principal hyperfine coupling of ¹¹⁵In, for the shell and along the axis where it's largest in HSE06, in MHz", "methods_and_checks": ["These are calculated by DFT in VASP, in HSE06, a dielectric-dependent PBE0, r²SCAN and PBEsol, all at HSE06's static structure, with no spin–orbit coupling. Even in the hybrids, a small isotropic part can be off by tens of per cent or more for that reason, as each record's tests on radicals show. Each cell has one k-point. For the same spin density a coupling goes as 1/S. Against measured couplings, HSE06's median error in size was 7% for nuclei other than transition-metal guests' own, which passed our check, and 39% for those, which missed it: d³ and d⁵ ions were too small, and the d⁷ and d⁸ ions of Co, Ni and Cu too large."], "members": [{"member": "F_i, S = 1/2", "note": "on site 1 of In's 2 kinds (6 O at a mean 2.19 Å in the crystal); its one k-point may be rough; the PAW file's error in its metal's a is large", "HSE06": 527.0, "DD-PBE0": 523.0, "r²SCAN": 696.0, "PBEsol": 979.0}, {"member": "Li_Zn, S = 1/2", "note": "on site 1 of In's 2 kinds (6 O at a mean 2.19 Å in the crystal); its one k-point may be rough; the PAW file's error in its metal's a is large", "HSE06": 416.0, "DD-PBE0": 413.0, "r²SCAN": 532.0, "PBEsol": 750.0}, {"member": "Mg_Zn, S = 1", "note": "on site 1 of In's 2 kinds (6 O at a mean 2.19 Å in the crystal); its one k-point may be rough; the PAW file's error in its metal's a is large. In PBEsol this coupling differs between the one k-point and a mesh by 23% of the larger.", "HSE06": 245.0, "DD-PBE0": 243.0, "r²SCAN": 322.0, "PBEsol": 437.0}, {"member": "N_O, S = 1/2", "note": "on site 1 of In's 2 kinds (6 O at a mean 2.19 Å in the crystal) and site 2 of O's 4 kinds (1 Ga and 3 In at a mean 2.15 Å in the crystal); its one k-point may be rough; the PAW file's error in its metal's a is large", "HSE06": 540.0, "DD-PBE0": 536.0, "r²SCAN": 703.0, "PBEsol": 933.0}, {"member": "Zn_Ga, S = 1/2", "note": "on site 2 of In's 2 kinds (6 O at a mean 2.19 Å in the crystal); the PAW file's error in its metal's a is large", "HSE06": 348.0, "DD-PBE0": 346.0, "r²SCAN": 451.0, "PBEsol": 673.0}, {"member": "v_Ga, S = 1/2", "note": "on site 2 of In's 2 kinds (6 O at a mean 2.19 Å in the crystal); perhaps not the lowest state", "HSE06": -1.58, "DD-PBE0": -1.54, "r²SCAN": -2.69, "PBEsol": -3.88}, {"member": "v_In, S = 1/2", "note": "on site 1 of In's 2 kinds (6 O at a mean 2.19 Å in the crystal) and site 2 of In's 2 kinds (6 O at a mean 2.19 Å in the crystal)", "HSE06": -88.9, "DD-PBE0": -87.2, "r²SCAN": -90.6, "PBEsol": -91.3}], "agreement": {"margin": 1.0, "all methods": {"on_each_member's_sign": {"agree": 7, "disagree": 0}, "on_each_pair's_order": {"agree": 20, "disagree": 1}}, "DD-PBE0 against HSE06": {"on_each_member's_sign": {"agree": 7, "disagree": 0}, "on_each_pair's_order": {"agree": 21, "disagree": 0}, "mean_difference": -1.89, "mean_absolute_difference_as_percent_of_the_mean_size": 0.8, "mean_absolute_difference_in_changes_between_members_as_percent_of_their_mean_size": 0.8}, "r²SCAN against HSE06": {"on_each_member's_sign": {"agree": 7, "disagree": 0}, "on_each_pair's_order": {"agree": 21, "disagree": 0}, "mean_difference": 89.3, "mean_absolute_difference_as_percent_of_the_mean_size": 29.1, "mean_absolute_difference_in_changes_between_members_as_percent_of_their_mean_size": 28.2}, "PBEsol against HSE06": {"on_each_member's_sign": {"agree": 7, "disagree": 0}, "on_each_pair's_order": {"agree": 20, "disagree": 1}, "mean_difference": 242.0, "mean_absolute_difference_as_percent_of_the_mean_size": 78.5, "mean_absolute_difference_in_changes_between_members_as_percent_of_their_mean_size": 73.7}}}, {"quantity": "the principal hyperfine coupling of ¹⁷O, for the shell and along the axis where it's largest in HSE06, in MHz", "methods_and_checks": ["These are calculated by DFT in VASP, in HSE06, a dielectric-dependent PBE0, r²SCAN and PBEsol, all at HSE06's static structure, with no spin–orbit coupling. Even in the hybrids, a small isotropic part can be off by tens of per cent or more for that reason, as each record's tests on radicals show. Each cell has one k-point. For the same spin density a coupling goes as 1/S. Against measured couplings, HSE06's median error in size was 7% for nuclei other than transition-metal guests' own, which passed our check, and 39% for those, which missed it: d³ and d⁵ ions were too small, and the d⁷ and d⁸ ions of Co, Ni and Cu too large."], "members": [{"member": "F_i, S = 1/2", "note": "on site 1 of In's 2 kinds (6 O at a mean 2.19 Å in the crystal); its one k-point may be rough; the PAW file's error in its metal's a is large", "HSE06": -15.6, "DD-PBE0": -15.6, "r²SCAN": -22.1, "PBEsol": -23.1}, {"member": "Li_Zn, S = 1/2", "note": "on site 1 of In's 2 kinds (6 O at a mean 2.19 Å in the crystal); its one k-point may be rough; the PAW file's error in its metal's a is large", "HSE06": -15.2, "DD-PBE0": -15.2, "r²SCAN": -20.3, "PBEsol": -17.0}, {"member": "Mg_Zn, S = 1", "note": "on site 1 of In's 2 kinds (6 O at a mean 2.19 Å in the crystal); its one k-point may be rough; the PAW file's error in its metal's a is large", "HSE06": -7.22, "DD-PBE0": -7.26, "r²SCAN": -10.7, "PBEsol": -10.5}, {"member": "N_O, S = 1/2", "note": "on site 1 of In's 2 kinds (6 O at a mean 2.19 Å in the crystal) and site 2 of O's 4 kinds (1 Ga and 3 In at a mean 2.15 Å in the crystal); its one k-point may be rough; the PAW file's error in its metal's a is large", "HSE06": -15.9, "DD-PBE0": -16.0, "r²SCAN": -24.2, "PBEsol": -27.4}, {"member": "Zn_Ga, S = 1/2", "note": "on site 2 of In's 2 kinds (6 O at a mean 2.19 Å in the crystal); the PAW file's error in its metal's a is large", "HSE06": -14.1, "DD-PBE0": -14.1, "r²SCAN": -18.7, "PBEsol": -15.8}, {"member": "v_Ga, S = 1/2", "note": "on site 2 of In's 2 kinds (6 O at a mean 2.19 Å in the crystal); perhaps not the lowest state", "HSE06": -307.0, "DD-PBE0": -307.0, "r²SCAN": -319.0, "PBEsol": -179.0}, {"member": "v_In, S = 1/2", "note": "on site 1 of In's 2 kinds (6 O at a mean 2.19 Å in the crystal) and site 2 of In's 2 kinds (6 O at a mean 2.19 Å in the crystal)", "HSE06": -317.0, "DD-PBE0": -317.0, "r²SCAN": -332.0, "PBEsol": -190.0}], "agreement": {"margin": 1.0, "all methods": {"on_each_member's_sign": {"agree": 7, "disagree": 0}, "on_each_pair's_order": {"agree": 18, "disagree": 0, "too_close_to_tell": 3}}, "DD-PBE0 against HSE06": {"on_each_member's_sign": {"agree": 7, "disagree": 0}, "on_each_pair's_order": {"agree": 18, "disagree": 0, "too_close_to_tell": 3}, "mean_difference": -0.02, "mean_absolute_difference_as_percent_of_the_mean_size": 0.0, "mean_absolute_difference_in_changes_between_members_as_percent_of_their_mean_size": 0.0}, "r²SCAN against HSE06": {"on_each_member's_sign": {"agree": 7, "disagree": 0}, "on_each_pair's_order": {"agree": 18, "disagree": 0, "too_close_to_tell": 3}, "mean_difference": -7.85, "mean_absolute_difference_as_percent_of_the_mean_size": 7.9, "mean_absolute_difference_in_changes_between_members_as_percent_of_their_mean_size": 3.5}, "PBEsol against HSE06": {"on_each_member's_sign": {"agree": 7, "disagree": 0}, "on_each_pair's_order": {"agree": 18, "disagree": 0, "too_close_to_tell": 3}, "mean_difference": 32.7, "mean_absolute_difference_as_percent_of_the_mean_size": 40.6, "mean_absolute_difference_in_changes_between_members_as_percent_of_their_mean_size": 45.5}}}, {"quantity": "the principal hyperfine coupling of ⁶⁷Zn, for the shell and along the axis where it's largest in HSE06, in MHz", "methods_and_checks": ["These are calculated by DFT in VASP, in HSE06, a dielectric-dependent PBE0, r²SCAN and PBEsol, all at HSE06's static structure, with no spin–orbit coupling. Even in the hybrids, a small isotropic part can be off by tens of per cent or more for that reason, as each record's tests on radicals show. Each cell has one k-point. For the same spin density a coupling goes as 1/S. Against measured couplings, HSE06's median error in size was 7% for nuclei other than transition-metal guests' own, which passed our check, and 39% for those, which missed it: d³ and d⁵ ions were too small, and the d⁷ and d⁸ ions of Co, Ni and Cu too large."], "members": [{"member": "F_i, S = 1/2", "note": "on site 1 of In's 2 kinds (6 O at a mean 2.19 Å in the crystal); its one k-point may be rough; the PAW file's error in its metal's a is large", "HSE06": 2.09, "DD-PBE0": 2.09, "r²SCAN": 2.23, "PBEsol": 1.02}, {"member": "Li_Zn, S = 1/2", "note": "on site 1 of In's 2 kinds (6 O at a mean 2.19 Å in the crystal); its one k-point may be rough; the PAW file's error in its metal's a is large", "HSE06": 4.93, "DD-PBE0": 4.96, "r²SCAN": 5.52, "PBEsol": 4.32}, {"member": "Mg_Zn, S = 1", "note": "on site 1 of In's 2 kinds (6 O at a mean 2.19 Å in the crystal); its one k-point may be rough; the PAW file's error in its metal's a is large", "HSE06": 3.27, "DD-PBE0": 3.28, "r²SCAN": 3.63, "PBEsol": 3.03}, {"member": "N_O, S = 1/2", "note": "on site 1 of In's 2 kinds (6 O at a mean 2.19 Å in the crystal) and site 2 of O's 4 kinds (1 Ga and 3 In at a mean 2.15 Å in the crystal); its one k-point may be rough; the PAW file's error in its metal's a is large", "HSE06": 4.13, "DD-PBE0": 4.17, "r²SCAN": 4.03, "PBEsol": 1.35}, {"member": "Zn_Ga, S = 1/2", "note": "on site 2 of In's 2 kinds (6 O at a mean 2.19 Å in the crystal); the PAW file's error in its metal's a is large", "HSE06": 5.72, "DD-PBE0": 5.74, "r²SCAN": 6.52, "PBEsol": 4.31}, {"member": "v_Ga, S = 1/2", "note": "on site 2 of In's 2 kinds (6 O at a mean 2.19 Å in the crystal); perhaps not the lowest state", "HSE06": -22.5, "DD-PBE0": -22.3, "r²SCAN": -26.1, "PBEsol": -20.9}, {"member": "v_In, S = 1/2", "note": "on site 1 of In's 2 kinds (6 O at a mean 2.19 Å in the crystal) and site 2 of In's 2 kinds (6 O at a mean 2.19 Å in the crystal)", "HSE06": -20.0, "DD-PBE0": -19.9, "r²SCAN": -32.6, "PBEsol": -33.6}], "agreement": {"margin": 1.0, "all methods": {"on_each_member's_sign": {"agree": 7, "disagree": 0}, "on_each_pair's_order": {"agree": 16, "disagree": 1, "too_close_to_tell": 4}}, "DD-PBE0 against HSE06": {"on_each_member's_sign": {"agree": 7, "disagree": 0}, "on_each_pair's_order": {"agree": 18, "disagree": 0, "too_close_to_tell": 3}, "mean_difference": 0.0571, "mean_absolute_difference_as_percent_of_the_mean_size": 0.6, "mean_absolute_difference_in_changes_between_members_as_percent_of_their_mean_size": 0.6}, "r²SCAN against HSE06": {"on_each_member's_sign": {"agree": 7, "disagree": 0}, "on_each_pair's_order": {"agree": 17, "disagree": 1, "too_close_to_tell": 3}, "mean_difference": -2.06, "mean_absolute_difference_as_percent_of_the_mean_size": 29.0, "mean_absolute_difference_in_changes_between_members_as_percent_of_their_mean_size": 35.9}, "PBEsol against HSE06": {"on_each_member's_sign": {"agree": 7, "disagree": 0}, "on_each_pair's_order": {"agree": 16, "disagree": 1, "too_close_to_tell": 4}, "mean_difference": -2.59, "mean_absolute_difference_as_percent_of_the_mean_size": 34.0, "mean_absolute_difference_in_changes_between_members_as_percent_of_their_mean_size": 37.7}}}]}